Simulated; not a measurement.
{"property": "how strain changes a point defect's energies", "host": "3C-SiC", "formula": "SiC", "defect": "an interstitial Si", "symbol": "Si_i", "method": "Plane-wave PAW DFT, in a supercell of 256 sites with one k-point away from Γ, Gaussian smearing of 0.01 eV and no symmetry, at 0 K and without vibrations, dispersion or spin–orbit coupling. Each charge starts from its own lowest site, structure and spin, which a search of many sites, rebonded shapes and random moves had found in r²SCAN and HSE06, without strain. Other low shapes or spins were tried again here, and any that came lower was taken. HSE06 relaxed the atoms to 0.005 eV/Å without strain, and to 0.01 at each strain of the series. DD-r²SCAN and r²SCAN each moved the atoms again, without strain. Each method has its own lattice and elastic constants, and its cutoff's middle is 390 eV in HSE06, 450 eV in DD-r²SCAN and 450 eV in r²SCAN. DD-r²SCAN is a dielectric-dependent global hybrid on r²SCAN, whose 15.3% of exact exchange is the inverse of r²SCAN's optical permittivity. G₀W₀ gives only the slope of the host's gap, on r²SCAN's orbitals and lattice and among 6×6×6 k-points. Each relaxed cell was searched for lower electronic states, with an open shell's net spin held. A strained one starts from the unstrained structure and magnetic order, so another form may come lower under strain. Dipoles come from the stress less the perfect supercell's, averaged over the defect's own symmetry. Charged formation energies have Kumagai and Oba's correction, with r²SCAN's static permittivity and its slope in the strain. Their dipoles take the band edge's own slope, in place of the program's estimated offset.", "known_error": "Against measurements, and as a share of their mean size, HSE06 missed the volumes of 12 dopants in Si, Ge, GaAs and diamond by 20% on average, the pressure shifts of 16 levels in Si, Ge, GaAs and InP by 19%, and the traceless dipoles of 6 defects in Si and diamond by 26%, with every clear sign right. Most of those levels' shifts are largely the band's own. No other host was checked, and so no oxide or nitride.", "definitions": "Strain and stress are positive in tension. The conventional cell's a lies along x and its b in the plane of x and y, and tensors are listed as xx, yy, zz, yz, xz and xy. The elastic dipole is minus the formation energy's slope in the strain, with the atoms' chemical potentials fixed. The relaxation volume is that energy's slope in the pressure, where 1 Å³ is 6.24 meV/GPa. It's the crystal's change of volume at a fixed number of sites. An atom's listed neighbours are only its nearest, and may leave out bonds that are over about a tenth longer. A charged defect's values depend on where its electrons go, and have the Fermi level tied to the valence band's top unless they name the conduction band. Where a strain splits either edge, dipoles and slopes take its mean, while the series takes the highest valence state and the lowest conduction one. Under biaxial strain the crystal is a film on the named plane with a free face, and under uniaxial stress a bar along the named direction with free sides, both by linear elasticity. Slopes are for the printed orientation under each equivalent plane or direction. The series takes at each sign the one that lowers the energy most, as if the defect could turn. Each charge is oriented and turned by itself, so the difference of two charges' printed slopes needn't be a level's.", "notes": ["At the charge +2: Another spin lay close in the search, so the spin is uncertain.", "By the search it can also take the charge 0, at which it wasn't strained."], "host_crystal": {"space_group": "F-43m", "a_b_c_Å": {"HSE06": [4.349, 4.349, 4.349], "DD-r²SCAN": [4.344, 4.344, 4.344], "r²SCAN": [4.357, 4.357, 4.357]}, "volume_per_atom_Å3": {"HSE06": 10.28, "DD-r²SCAN": 10.25, "r²SCAN": 10.34}, "bulk_modulus_GPa": {"HSE06": 232, "DD-r²SCAN": 235, "r²SCAN": 226}, "elastic_constants_in_HSE06_GPa": {"C11": 416, "C12": 140, "C44": 259}, "band_gap_eV": {"HSE06": 2.22, "DD-r²SCAN": 2.6, "r²SCAN": 1.72}, "gap_under_pressure_meV_per_GPa": {"HSE06": -2.6, "DD-r²SCAN": -1.9, "r²SCAN": -2.8, "G₀W₀": -0.7}, "dipole_to_add_per_unit_charge_for_the_conduction_band_in_HSE06_eV": [-0.6, -0.6, -0.6, 0.0, 0.0, 0.0]}, "states": [{"charge": 4, "net_spin_μB": 0, "structure_in_HSE06": {"point_group_within_0.04_Å": "-43m", "in_words": "One Si lies between the sites, with 4 C at 1.82 Å and 6 Si at 2.39 Å.", "nearest_atoms_Å": ["Si 0.00 0.00 0.00", "C -1.05 -1.05 -1.05", "C 1.05 1.05 -1.05", "C 1.05 -1.05 1.05", "C -1.05 1.05 1.05", "Si 0.00 0.00 -2.39", "Si 0.00 -2.39 0.00", "Si 2.39 0.00 0.00", "Si -2.39 0.00 0.00", "Si 0.00 2.39 0.00", "Si 0.00 0.00 2.39"]}, "Bader_charges_and_volumes_in_HSE06": "Si +3.03 e and 3.1 Å³; the perfect host's C -2.86 e and 16.3 Å³; the perfect host's Si +2.86 e and 4.3 Å³", "elastic_dipole_eV": {"HSE06": [13.7, 13.7, 13.7, 0.0, 0.0, 0.0], "DD-r²SCAN": [13.8, 13.8, 13.8, 0.0, 0.0, 0.0], "r²SCAN": [14.3, 14.3, 14.3, 0.0, 0.0, 0.0]}, "relaxation_volume_Å3": {"HSE06": 9.4, "DD-r²SCAN": 9.4, "r²SCAN": 10.1}, "relaxation_volume_with_the_Fermi_level_at_the_conduction_band_Å3": {"HSE06": 7.8, "DD-r²SCAN": 8.2, "r²SCAN": 8.3}, "slopes_of_the_formation_energy": {"meV_per_%_of_biaxial_strain": {"(0 0 1), (0 1 0), (1 0 0)": {"HSE06": -181, "DD-r²SCAN": -185, "r²SCAN": -194}}, "meV_per_%_of_strain_under_uniaxial_stress": {"[1 1 0], [1 -1 0], [1 0 -1], [0 1 1], [0 1 -1], [1 0 1]": {"HSE06": -96, "DD-r²SCAN": -98, "r²SCAN": -103}}}}, {"charge": 3, "net_spin_μB": 1, "structure_in_HSE06": {"point_group_within_0.04_Å": "3m", "in_words": "One Si lies between the sites, with 4 C at 1.83 Å and 6 Si at 2.36 to 2.40 Å.", "nearest_atoms_Å": ["Si 0.00 0.00 0.00", "C -1.04 -1.04 -1.09", "C -1.04 1.09 1.04", "C 1.09 -1.04 1.04", "C 1.06 1.06 -1.06", "Si -2.36 0.01 -0.01", "Si 0.01 -2.36 -0.01", "Si 0.01 0.01 2.36", "Si 0.00 0.00 -2.40", "Si 2.40 0.00 0.00", "Si 0.00 2.40 0.00"]}, "Bader_charges_and_volumes_in_HSE06": "Si +2.98 e and 3.2 Å³", "elastic_dipole_eV": {"HSE06": [12.6, 12.6, 12.6, 0.5, 0.5, -0.5], "DD-r²SCAN": [12.8, 12.8, 12.8, 0.5, 0.5, -0.5], "r²SCAN": [13.2, 13.2, 13.2, 0.5, 0.5, -0.5]}, "relaxation_volume_Å3": {"HSE06": 8.7, "DD-r²SCAN": 8.7, "r²SCAN": 9.4}, "relaxation_volume_with_the_Fermi_level_at_the_conduction_band_Å3": {"HSE06": 7.5, "DD-r²SCAN": 7.8, "r²SCAN": 8.0}, "slopes_of_the_formation_energy": {"meV_per_%_of_biaxial_strain": {"(0 0 1), (0 1 0), (1 0 0)": {"HSE06": -168, "DD-r²SCAN": -172, "r²SCAN": -179}}, "meV_per_%_of_strain_under_uniaxial_stress": {"[1 1 0], [1 0 -1], [0 1 -1]": {"HSE06": -84, "DD-r²SCAN": -87, "r²SCAN": -90}, "[1 -1 0], [0 1 1], [1 0 1]": {"HSE06": -93, "DD-r²SCAN": -96, "r²SCAN": -100}}}}, {"charge": 2, "net_spin_μB": 2, "structure_in_HSE06": {"point_group_within_0.04_Å": "3m", "in_words": "One Si lies between the sites, with 4 C at 1.83 Å and 6 Si at 2.35 to 2.39 Å. The largest moments, in μB, are 0.13 on Si.", "nearest_atoms_Å": ["Si 0.00 0.00 0.00", "C -1.06 -1.06 -1.06", "C 1.07 1.07 -1.03", "C -1.03 1.07 1.07", "C 1.07 -1.03 1.07", "Si -0.01 -0.01 -2.35", "Si -2.35 -0.01 -0.01", "Si -0.01 -2.35 -0.01", "Si 2.39 0.01 0.01", "Si 0.01 2.39 0.01", "Si 0.01 0.01 2.39"]}, "Bader_charges_and_volumes_in_HSE06": "Si +2.96 e and 3.3 Å³", "elastic_dipole_eV": {"HSE06": [11.9, 11.9, 11.9, 0.6, 0.6, 0.6], "DD-r²SCAN": [12.1, 12.1, 12.1, 0.8, 0.8, 0.8], "r²SCAN": [12.4, 12.4, 12.4, 0.7, 0.7, 0.7]}, "relaxation_volume_Å3": {"HSE06": 8.2, "DD-r²SCAN": 8.2, "r²SCAN": 8.8}, "relaxation_volume_with_the_Fermi_level_at_the_conduction_band_Å3": {"HSE06": 7.4, "DD-r²SCAN": 7.6, "r²SCAN": 7.9}, "slopes_of_the_formation_energy": {"meV_per_%_of_biaxial_strain": {"(0 0 1), (0 1 0), (1 0 0)": {"HSE06": -157, "DD-r²SCAN": -163, "r²SCAN": -168}}, "meV_per_%_of_strain_under_uniaxial_stress": {"[1 1 0], [0 1 1], [1 0 1]": {"HSE06": -89, "DD-r²SCAN": -94, "r²SCAN": -95}, "[1 -1 0], [1 0 -1], [0 1 -1]": {"HSE06": -77, "DD-r²SCAN": -79, "r²SCAN": -83}}}}], "levels": [{"transition": "(+4/+3)", "above_the_valence_band_eV": {"HSE06": 1.48, "DD-r²SCAN": 1.66, "r²SCAN": 1.04}, "growth_of_its_distance_from_the_valence_band_meV_per_GPa": {"HSE06": -4, "DD-r²SCAN": -4, "r²SCAN": -5}, "growth_of_its_distance_from_the_conduction_band_meV_per_GPa": {"HSE06": 2, "DD-r²SCAN": 2, "r²SCAN": 2}}, {"transition": "(+3/+2)", "above_the_valence_band_eV": {"HSE06": 1.84, "DD-r²SCAN": 2.05, "r²SCAN": 1.39}, "growth_of_its_distance_from_the_valence_band_meV_per_GPa": {"HSE06": -3, "DD-r²SCAN": -3, "r²SCAN": -4}, "growth_of_its_distance_from_the_conduction_band_meV_per_GPa": {"HSE06": 1, "DD-r²SCAN": 1, "r²SCAN": 1}}], "agreement_of_the_methods": "Each of the defect's volumes and slopes has 3 methods. Of the 15 that aren't close to zero, they agree on every sign, and their range is a median 7% of the largest size. They agree on the order of the charges' volumes. With r²SCAN in a supercell of 512 sites with its own shape and k-point, the relaxation volume of the charge +4 is 10.2 Å³ against 10.1, which differs by 0% of the host's volume per atom. Its dipole's components change by up to 0.0 eV and its principal values by 0.0, of at most 14.3. With r²SCAN in a supercell of 512 sites with its own shape and k-point, the relaxation volume of the charge +3 is 9.3 Å³ against 9.4, which differs by 1% of the host's volume per atom. Its dipole's components change by up to 0.1 eV and its principal values by 0.3, of at most 13.8. With r²SCAN in a supercell of 512 sites with its own shape and k-point, the relaxation volume of the charge +2 is 8.6 Å³ against 8.8, which differs by 2% of the host's volume per atom. Its dipole's components change by up to 0.7 eV and its principal values by 1.6, of at most 13.8.", "series_in_HSE06": {"hydrostatic_pressure": {"volume_change_%": [-1.5, 0.0, 1.5], "pressure_GPa": [3.59, 0.0, -3.38], "band_gap_eV": [2.214, 2.224, 2.232], "charge_+4": {"change_in_formation_energy_meV": [212, 0, -205], "the_same_at_the_conduction_band_meV": [173, 0, -171], "mean_distance_from_Si_to_its_4_nearest_C_Å": [1.814, 1.821, 1.828]}, "charge_+3": {"change_in_formation_energy_meV": [194, 0, -187], "the_same_at_the_conduction_band_meV": [165, 0, -162], "mean_distance_from_Si_to_its_4_nearest_C_Å": [1.822, 1.829, 1.836]}, "charge_+2": {"change_in_formation_energy_meV": [182, 0, -175], "the_same_at_the_conduction_band_meV": [163, 0, -158], "mean_distance_from_Si_to_its_4_nearest_C_Å": [1.826, 1.833, 1.841]}, "(+4/+3)_above_the_valence_band_eV": [1.466, 1.484, 1.502], "(+3/+2)_above_the_valence_band_eV": [1.83, 1.842, 1.853]}, "biaxial_strain_on_(0 0 1)_unless_another_is_named": {"strain_%": [-2.0, -1.0, 0.0, 1.0, 2.0], "stress_GPa": [-9.89, -4.78, 0.0, 4.47, 8.65], "volume_change_per_unit_strain": 1.33, "band_gap_eV": [2.02, 2.123, 2.224, 2.052, 1.89], "rise_of_the_valence_top_beyond_its_mean_slope_meV": [89, 42, 0, 77, 153], "what_spin–orbit_coupling_would_add_to_that_rise_meV": [-1, -1, 0, -5, -6], "charge_+4": {"change_in_formation_energy_meV": [725, 352, 0, 127, 249], "the_same_at_the_conduction_band_meV": [-89, -51, 0, -559, -1085], "mean_distance_from_Si_to_its_4_nearest_C_Å": [1.809, 1.815, 1.821, 1.827, 1.833]}, "charge_+3": {"change_in_formation_energy_meV": [537, 267, 0, 33, 4], "the_same_at_the_conduction_band_meV": [-74, -35, 0, -482, -996], "mean_distance_from_Si_to_its_4_nearest_C_Å": [1.815, 1.822, 1.829, 1.833, 1.839]}, "charge_+2": {"change_in_formation_energy_meV": [373, 203, 0, -35, -70], "the_same_at_the_conduction_band_meV": [-34, 2, 0, -378, -738], "mean_distance_from_Si_to_its_4_nearest_C_Å": [1.819, 1.826, 1.833, 1.84, 1.846]}, "(+4/+3)_above_the_valence_band_eV": [1.296, 1.4, 1.484, 1.39, 1.239], "(+3/+2)_above_the_valence_band_eV": [1.678, 1.777, 1.842, 1.774, 1.767]}, "uniaxial_stress_along_[1 1 0]_unless_another_is_named": {"strain_%": [-1.0, 0.0, 1.0], "stress_GPa": [-5.02, 0.0, 4.76], "volume_change_per_unit_strain": 0.7, "band_gap_eV": [2.122, 2.224, 2.128], "rise_of_the_valence_top_beyond_its_mean_slope_meV": [70, 0, 40], "what_spin–orbit_coupling_would_add_to_that_rise_meV": [-6, 0, -4], "charge_+4": {"change_in_formation_energy_meV": [375, 0, 64], "the_same_at_the_conduction_band_meV": [-32, 0, -318], "mean_distance_from_Si_to_its_4_nearest_C_Å": [1.818, 1.821, 1.824]}, "charge_+3": {"direction": ["[1 1 0]", null, "[1 -1 0]"], "change_in_formation_energy_meV": [283, 0, 15], "the_same_at_the_conduction_band_meV": [-21, 0, -272], "mean_distance_from_Si_to_its_4_nearest_C_Å": [1.825, 1.829, 1.832]}, "charge_+2": {"direction": ["[1 -1 0]", null, "[1 1 0]"], "change_in_formation_energy_meV": [205, 0, -37], "the_same_at_the_conduction_band_meV": [1, 0, -228], "mean_distance_from_Si_to_its_4_nearest_C_Å": [1.83, 1.833, 1.838]}, "(+4/+3)_above_the_valence_band_eV": [1.393, 1.484, 1.435], "(+3/+2)_above_the_valence_band_eV": [1.763, 1.842, 1.79]}}, "run_times": ["HSE06 relaxation and search for lower states of the perfect supercell, in the DFT code (256 atoms): 32 s on one H200.", "HSE06 relaxation and search for lower states, in the DFT code, 4 runs (257 atoms): 28 to 37 s each on one H100.", "HSE06 relaxations and searches for lower states under strain of the perfect supercell, in the DFT code, 3 runs (256 atoms): 43 to 71 s each on one H200.", "HSE06 relaxations and searches for lower states under strain of the perfect supercell, in the DFT code (256 atoms): 48 s on one H100.", "HSE06 relaxations and searches for lower states under strain, in the DFT code, 3 runs (257 atoms): 149 to 216 s each on one H100.", "r²SCAN relaxation and search for lower states of the perfect supercell, in the DFT code (256 atoms): 128 s on 8 vCPUs (AMD EPYC).", "r²SCAN relaxation, in the DFT code, 3 runs (257 atoms): 163 to 460 s each on 8 vCPUs (Intel Xeon).", "HSE06 relaxation, in the DFT code, 2 runs (257 atoms): 11 to 18 s each on one H100.", "DD-r²SCAN relaxation and search for lower states of the perfect supercell, in the DFT code (256 atoms): 35 s on one H200.", "DD-r²SCAN relaxation and search for lower states, in the DFT code, 3 runs (257 atoms): 35 to 73 s each on one H100.", "r²SCAN relaxation and search for lower states, in the DFT code, 3 runs (257 atoms): 344 to 1,335 s each on 8 vCPUs (AMD EPYC, Intel Xeon).", "r²SCAN relaxation and search for lower states of the perfect supercell, in the DFT code (512 atoms): 690 s on 16 vCPUs (Intel Xeon).", "r²SCAN relaxation and search for lower states, in the DFT code, 3 runs (513 atoms): 394 to 1,063 s each on 16 vCPUs (AMD EPYC)."]}